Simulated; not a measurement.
{"formula": "Mn3Ni2", "space_group": "P4/mmm", "property": "phonon spectrum", "method": {"name": "harmonic phonons by finite displacements in r²SCAN", "program": "The DFT code for the forces and phonopy 4.13 for the interpolation, with our own scripts for the force constants and sums", "known_error": "In our tests on crystals that r²SCAN makes magnetic metals, the highest optical frequency at Γ, without any longitudinal shift, was typically 4% from the measured one and at worst 19% (12 crystals), but it gave a stable ferromagnet (hcp Co) a large imaginary mode in two programs."}, "notes": ["The force constants are from frozen waves at 12 distinct wavevectors, on a superlattice that is at least 11 Å across.", "The electrons are smeared by 0.15 eV, which weakens any anomaly that comes from the Fermi surface.", "The sums over the modes are given whether or not the crystal survives to each temperature, and leave out anharmonicity, thermal expansion, the electrons' part and the spins' part.", "The forces are those of its calculated ferrimagnetic order at 0 K.", "The k-points can move a metal's low modes far: in our tests a denser mesh raised one by half in one metal, and made a large imaginary one real in another.", "An instability that the Fermi surface causes between the calculated wavevectors could be missed, as could a weak one to a uniform strain.", "The Debye temperature is that of a Debye spectrum with the same mean frequency, and can lie far from the usual one, which rests on the sound waves.", "The dispersion's lines are in the reciprocal axes of the conventional cell, and run from Γ up to the wave that doubles the primitive cell. A point with * is interpolated, which is least sure for the lowest branches, and can make a real mode imaginary.", "The remaining notes are on the crystal's structure and ground state.", "r²SCAN can give a metal moments that are too large, or that the real one lacks, and can choose the wrong order.", "r²SCAN's large moments on Mn made several metals' volumes over 5% too large in our tests."], "values": {"has_imaginary_modes": false, "highest_frequency_cm-1": 292, "optical_frequencies_at_gamma_cm-1": [82, 82, 87, 87, 89, 102, 149, 149, 156, 157, 157, 181, 195, 195, 206, 206, 229, 229, 231, 242, 246, 246, 260, 260, 264, 268, 271], "frequencies_at_zone_boundary_cm-1": {"Z": [40, 40, 45, 46, 46, 58, 121, 121, 121, 121, 131, 138, 179, 179, 179, 179, 187, 212, 212, 227, 227, 231, 243, 247, 247, 260, 260, 266, 267, 271], "X": [80, 125, 137, 143, 144, 154, 154, 156, 157, 169, 174, 186, 187, 188, 192, 200, 201, 201, 206, 211, 216, 232, 243, 255, 264, 265, 282, 285, 287, 292], "R": [80, 125, 140, 144, 145, 150, 153, 154, 156, 171, 175, 184, 186, 188, 192, 199, 201, 201, 211, 216, 218, 220, 247, 255, 263, 264, 282, 283, 287, 292], "M": [138, 158, 158, 172, 172, 173, 180, 186, 186, 198, 203, 203, 204, 205, 211, 211, 215, 216, 216, 231, 237, 237, 243, 243, 264, 264, 278, 278, 290, 290], "A": [139, 158, 158, 169, 169, 174, 178, 190, 190, 198, 198, 199, 204, 206, 214, 214, 215, 216, 217, 231, 234, 234, 246, 246, 263, 263, 278, 278, 290, 290]}, "dispersion_cm-1": {"(ζ, 0, 0)": {"ζ = 0": [0, 0, 0, 82, 82, 87, 87, 89, 102, 149, 149, 156, 157, 157, 181, 195, 195, 206, 206, 229, 229, 231, 242, 246, 246, 260, 260, 264, 268, 271], "ζ = 1/4": [66, 81, 99, 106, 110, 120, 124, 125, 141, 159, 161, 167, 168, 184, 185, 188, 207, 215, 220, 225, 233, 235, 236, 245, 246, 250, 266, 268, 276, 277], "ζ = 1/2": [80, 125, 137, 143, 144, 154, 154, 156, 157, 169, 174, 186, 187, 188, 192, 200, 201, 201, 206, 211, 216, 232, 243, 255, 264, 265, 282, 285, 287, 292]}, "(ζ, ζ, 0)": {"ζ = 0": [0, 0, 0, 82, 82, 87, 87, 89, 102, 149, 149, 156, 157, 157, 181, 195, 195, 206, 206, 229, 229, 231, 242, 246, 246, 260, 260, 264, 268, 271], "ζ = 1/4": [94, 112, 124, 135, 138, 144, 146, 147, 157, 171, 174, 184, 188, 194, 195, 211, 215, 218, 219, 227, 229, 238, 244, 248, 252, 254, 260, 260, 270, 272], "ζ = 1/2": [138, 158, 158, 172, 172, 173, 180, 186, 186, 198, 203, 203, 204, 205, 211, 211, 215, 216, 216, 231, 237, 237, 243, 243, 264, 264, 278, 278, 290, 290]}, "(0, 0, ζ)": {"ζ = 0": [0, 0, 0, 82, 82, 87, 87, 89, 102, 149, 149, 156, 157, 157, 181, 195, 195, 206, 206, 229, 229, 231, 242, 246, 246, 260, 260, 264, 268, 271], "ζ = 1/4*": [22, 22, 26, 64, 64, 74, 103, 103, 116, 137, 137, 149, 167, 167, 184, 190, 190, 209, 209, 228, 228, 231, 243, 247, 247, 260, 260, 264, 267, 271], "ζ = 1/2": [40, 40, 45, 46, 46, 58, 121, 121, 121, 121, 131, 138, 179, 179, 179, 179, 187, 212, 212, 227, 227, 231, 243, 247, 247, 260, 260, 266, 267, 271]}}, "density_of_states": {"bin_width_cm-1": 20, "percent_of_modes": [0, 0, 1, 2, 3, 4, 7, 10, 12, 12, 12, 11, 12, 11, 4]}, "mean_frequency_cm-1": 197, "mean_frequency_by_element_cm-1": {"Mn": 198, "Ni": 196}, "debye_temperature_of_the_mean_frequency_K": 378, "widest_gap_cm-1": 0, "zero_point_energy_meV_per_atom": 36.6, "vibrational_free_energy_meV_per_atom": {"50 K": 36, "100 K": 34, "200 K": 20, "298 K": -5, "600 K": -122, "1000 K": -338}, "vibrational_entropy_J_per_K_mol_atoms": {"50 K": 1.4, "100 K": 7.3, "200 K": 19.6, "298 K": 28.4, "600 K": 45.1, "1000 K": 57.7}, "isochoric_heat_capacity_J_per_K_mol_atoms": {"50 K": 4.1, "100 K": 13.5, "200 K": 21.0, "298 K": 23.0, "600 K": 24.5, "1000 K": 24.8}, "isochoric_specific_heat_at_298_K_J_per_g_K": 0.408, "mean_on_site_force_constant_N_per_m": {"Mn": 137, "Ni": 141}, "rms_displacement_along_one_axis_at_298_K_Å": {"Mn": 0.074, "Ni": 0.07}, "rms_displacement_along_one_axis_at_0_K_Å": {"Mn": 0.042, "Ni": 0.04}, "rms_displacement_by_axis_at_298_K_Å": {"Mn": {"c": 0.079, "perpendicular to c": 0.071}, "Ni": {"c": 0.073, "perpendicular to c": 0.068}}}, "structure": {"cell": {"a": 2.894, "c": 15.382}, "sites": [["Mn", "1a", 0, 0, 0], ["Mn", "1d", 0.5, 0.5, 0.5], ["Mn", "2g", 0, 0, 0.1921], ["Mn", "2g", 0, 0, 0.3862], ["Ni", "2h", 0.5, 0.5, 0.0957], ["Ni", "2h", 0.5, 0.5, 0.2881]], "relaxed_in": "r²SCAN", "starting_structure": "a guess, made by putting other elements into another crystal's structure, and relaxing or resizing it with learned potentials"}, "ground_state": {"method": "r²SCAN", "program": "dft", "energy_above_hull_meV_per_atom": 0, "magnetic_order": "ferrimagnetic"}, "notes_on_the_results": {"notes": ["The zone's boundary is listed only where a wave doubles the cell. The softest mode there has 51% of its kinetic energy on Ni and 49% on Mn, and moves the atoms mostly perpendicular to c.", "The spectrum has no gap wider than 6 cm⁻¹."]}, "run_times": {"this_property": ["r²SCAN single point, 63 runs (spin-polarised): from 41 s (10 atoms, 1,024 k-points) to 27 min (40 atoms, 256 k-points) on 16 vCPUs, summing to 10 h.", "phonopy, phonon spectrum and thermal properties from given force constants (10 atoms): 2 s on 4 vCPUs (Intel Xeon).", "phonopy, phonon density of states from given force constants (10 atoms): 2 s on 4 vCPUs (Intel Xeon).", "phonopy, phonon dispersion from given force constants (10 atoms): 1 s on 4 vCPUs (Intel Xeon).", "Together these used 160 vCPU-hours."]}}